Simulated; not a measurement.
{"material": "P4₂/mnm TaO₂(100) on P6₃/mmc BN(0001)", "family": "metals on semiconductors and insulators", "design": {"substrate": "BN", "film": "TaO2", "fit": 1}, "method": "One abrupt interface between two stoichiometric slabs in vacuum, at 0 K, with the film strained to the substrate. Indices are on the axes of each space group's standard setting. Each crystal was relaxed beforehand in r²SCAN+rVV10 in VASP. The learned potential PET-MAD ranked its faces and endings, and with D3 chose the arrangement, and but for magnetic metals and some other magnets set the film's thinning and inner displacements and each slab's far face, which DFT holds as they are. r²SCAN+rVV10 in our DFT code (PAW, 480 eV, dipole correction) relaxed up to 6 Å on each side of the interface, and the same atoms of each slab alone, for up to three pairs of endings. The values are those of the pair with the highest work of separation less the cost of its two cuts, which is the potential's less what the bare slabs gain in DFT. Band edges are those of the unstrained bulk crystals in HSE06, plus any spin–orbit shift from r²SCAN in VASP, lined up by the atoms' potentials in each slab's middle, and followed to the interface along any field there.", "check_against_measurements": {"summary": "The barriers were compared with published measurements on 249 pairs, whatever face was measured and with a pair's two barriers related by its measured gap, and were 0.45 eV off for electrons and 0.53 for holes (root mean square), with the largest misses on wide gaps. Their differences between two substrates under one metal beat predicting none, though for electrons only narrowly without the gaps of over 5 eV, but those between two metals on one substrate didn't: they were 0.44 eV off against 0.38, though 70% of those measured at 0.2 eV or more had the right sign. The works were compared with those of 62 pairs, mostly from liquid drops on ceramics or glass and then raised by 28% (the median by which the solid metals' calculated surface energies exceed their liquids' measured surface tensions), and were 0.76 J/m² too high on average, most of all on nitrides, SiC and diamond, and their differences were worse than predicting none (1.04 against 0.54 J/m²). The dipole is unchecked. Where two metals' barriers were calculated to differ by 0.65 eV or more, the measured difference was typically a third of that, so a ranking of metals is the calculation's, and may not hold in real contacts. The 25 electron barriers that were calculated at 0.6 eV or less, with 1.5 eV or more for holes, were 0.5 eV too low on average. About a fifth of the library was added after this comparison: most of its magnets, ordered alloys and semimetals, every crystal of over 24 atoms, and those with Pr, Nd or a noble gas. Eleven electron barriers with those metals, seven of them Cr's, were then 0.77 eV off, or 0.43 without Cr on BN, which was 2.2 eV too low. Three more were stopped unfinished.", "properties": {"electron barrier": {"bar": "missed, with an error in a change of substrate of 0.63 eV, against a bar of 0.40 and 1.31 for predicting no change", "least_change_taken_as_resolved": "0.65 eV"}, "hole barrier": {"bar": "missed, with an error in a change of substrate of 0.80 eV, against a bar of 0.40 and 1.71 for predicting no change", "least_change_taken_as_resolved": "0.8 eV"}}, "failed": {"a barrier's change between two metals on one substrate": "an error of 0.44 eV, against a bar of 0.40 and 0.38 for predicting no change", "work of separation": "an error in a change of 1.04 J/m², against a bar of 0.45 and 0.54 for predicting no change"}}, "known_limit": "Against measurements of liquid metals on crystals with a gap, this method's works of separation did worse than predicting no change. They are those of ideal, clean faces, and can be many times the measured ones, above all on diamond, SiC and nitrides.", "warnings": ["Nothing tests how far the two crystals would react in time, or whether this interface could be grown. Other faces, endings or oxygen contents can give very different values."], "substrate": {"formula": "BN", "space_group": "P6_3/mmc", "lattice_lengths_A": [2.502, 2.502, 6.471], "face": "(0001)", "cells_in_the_ending": 1, "outer_planes_before_relaxing": "BN, BN at 3.2 Å", "on_the_relaxed_bare_face": "each element's outermost atom lies at a depth of 0.0 Å for B and 0.0 Å for N", "hse06_gap_eV": 5.52, "r2scan_rvv10_gap_without_spin_orbit_coupling_eV": 4.72, "spin_orbit_coupling_included": false, "bare_ionisation_energy_eV": 6.58, "bare_electron_affinity_eV": 1.07}, "film": {"formula": "TaO2", "space_group": "P4_2/mnm", "lattice_lengths_A": [4.948, 4.948, 2.853], "face": "(100)", "cells_in_the_ending": 1, "outer_planes_before_relaxing": "O, Ta at 1.1 Å, O at 2.1 Å, O at 2.5 Å", "on_the_relaxed_bare_face": "each element's outermost atom lies at a depth of 0.0 Å for O and 1.4 Å for Ta", "note": "The lattice lengths are the unstrained crystal's, and the bare levels the strained film's.", "bare_work_function_eV": 4.44}, "fit": "3 cells of TaO₂(100) on 8 of BN(0001), with [010] along [11-20], in 43.4 Å² and 141 atoms; the film is strained by +1.3% and +1.1% in the plane and −1.6% along its normal", "values": {"electron_barrier_eV": 3.38, "hole_barrier_eV": 2.14, "work_of_separation_J_per_m2": 0.25, "shortest_distance_across_A": 3.01, "interface_dipole_eV": -0.0}, "standard_errors": {}, "definitions": {"electron_barrier_eV": "The substrate's conduction edge less the Fermi level.", "hole_barrier_eV": "The Fermi level less the substrate's valence edge.", "work_of_separation_J_per_m2": "The energy to part the interface into two relaxed slabs, with the film still strained.", "shortest_distance_across_A": "The shortest distance between an atom of the substrate and one of the film.", "interface_dipole_eV": "How far joining raises the film's levels against the substrate's, from where a common vacuum level puts them."}, "search": ["the learned potential PET-MAD, with D3's dispersion, relaxed 32 placings, and has a work of separation of 0.30 J/m² for this one", "BN ends, before relaxing and in one cell of its face, in BN, BN at 3.2 Å", "TaO₂ ends, before relaxing and in one cell of its face, in O, Ta at 1.1 Å, O at 2.1 Å, O at 2.5 Å"], "other_endings": [], "bonding": "shortest distance across 3.01 Å (O–B, the film's atom first); contacts within 1.17 times their covalent radii and 0.7 Å of both atoms' shortest: none", "structure": {"cell_A": [[5.005, 0.0, 0.0], [0.0, 8.668, 0.0], [0.0, 0.0, 44.8]], "symbols": "B N B N B N B N B N B N B N B N B N B N B N B N B N B N B N B N B N B N B N B N B N B N B N B N B N B N B N B N B N B N B N B N B N B N B N B N B N B N B N B N B N B N B N B N B N B N B N B N O Ta O O Ta O O Ta O O Ta O O Ta O O Ta O O Ta O O Ta O O Ta O O Ta O O Ta O O Ta O O Ta O O Ta O O Ta O", "substrate_atoms": 96, "positions_from_the_learned_potential_A": [[0.02, 1.44, 6.67], [1.27, 0.72, 6.67], [1.24, 0.71, 9.99], [4.99, 1.44, 9.99], [0.0, 1.44, 13.36], [1.25, 0.72, 13.36], [1.25, 0.72, 16.59], [0.0, 1.44, 16.59], [4.99, 1.42, 19.95], [1.24, 0.7, 19.95], [1.19, 0.66, 23.25], [4.94, 1.39, 23.24], [2.52, 1.44, 6.67], [3.77, 0.72, 6.67], [3.74, 0.71, 9.99], [2.49, 1.44, 9.99], [2.5, 1.44, 13.36], [3.75, 0.72, 13.36], [3.75, 0.72, 16.59], [2.5, 1.44, 16.59], [2.49, 1.42, 19.95], [3.74, 0.7, 19.95], [3.7, 0.66, 23.26], [2.44, 1.39, 23.26], [1.27, 3.61, 6.67], [2.52, 2.89, 6.67], [2.49, 2.88, 9.99], [1.24, 3.6, 9.99], [1.25, 3.61, 13.36], [2.5, 2.89, 13.36], [2.5, 2.89, 16.59], [1.25, 3.61, 16.59], [1.24, 3.59, 19.96], [2.49, 2.87, 19.95], [2.44, 2.83, 23.27], [1.19, 3.56, 23.26], [0.02, 5.78, 6.67], [1.27, 5.06, 6.67], [1.24, 5.05, 9.99], [4.99, 5.77, 9.99], [0.0, 5.78, 13.36], [1.25, 5.06, 13.36], [1.25, 5.06, 16.59], [0.0, 5.78, 16.59], [4.99, 5.76, 19.96], [1.24, 5.04, 19.95], [1.19, 5.0, 23.3], [4.94, 5.72, 23.28], [3.77, 3.61, 6.67], [0.02, 2.89, 6.67], [5.0, 2.88, 9.99], [3.74, 3.6, 9.99], [3.75, 3.61, 13.36], [5.0, 2.89, 13.36], [5.0, 2.89, 16.59], [3.75, 3.61, 16.59], [3.74, 3.59, 19.96], [4.99, 2.87, 19.95], [4.95, 2.83, 23.27], [3.69, 3.55, 23.31], [2.52, 5.78, 6.67], [3.77, 5.06, 6.67], [3.74, 5.05, 9.99], [2.49, 5.77, 9.99], [2.5, 5.78, 13.36], [3.75, 5.06, 13.36], [3.75, 5.06, 16.59], [2.5, 5.78, 16.59], [2.49, 5.76, 19.95], [3.74, 5.03, 19.95], [3.69, 5.0, 23.31], [2.44, 5.72, 23.32], [1.27, 7.95, 6.67], [2.52, 7.22, 6.67], [2.49, 7.21, 9.99], [1.24, 7.94, 9.99], [1.25, 7.95, 13.36], [2.5, 7.22, 13.36], [2.5, 7.22, 16.59], [1.25, 7.95, 16.59], [1.24, 7.92, 19.95], [2.49, 7.2, 19.95], [2.44, 7.17, 23.29], [1.19, 7.89, 23.25], [3.77, 7.95, 6.67], [0.02, 7.22, 6.67], [5.0, 7.21, 9.99], [3.74, 7.94, 9.99], [3.75, 7.95, 13.36], [5.0, 7.22, 13.36], [5.0, 7.22, 16.59], [3.75, 7.95, 16.59], [3.74, 7.92, 19.95], [4.99, 7.2, 19.95], [4.95, 7.17, 23.28], [3.69, 7.89, 23.29], [1.52, 2.15, 38.13], [1.17, 0.71, 36.89], [4.95, 2.15, 36.12], [2.58, 0.7, 35.61], [3.67, 2.14, 34.52], [4.8, 0.69, 33.53], [2.25, 2.15, 33.16], [1.19, 0.7, 32.09], [0.13, 2.14, 31.05], [2.58, 0.76, 30.67], [3.77, 2.15, 29.64], [4.88, 0.66, 28.59], [2.59, 2.14, 27.99], [1.28, 0.77, 27.29], [1.05, 2.15, 25.94], [1.52, 5.04, 38.13], [1.17, 3.59, 36.89], [4.95, 5.04, 36.12], [2.58, 3.59, 35.61], [3.67, 5.03, 34.52], [4.8, 3.58, 33.53], [2.25, 5.03, 33.16], [1.19, 3.59, 32.09], [0.11, 5.05, 31.04], [2.58, 3.54, 30.66], [3.69, 4.89, 29.68], [4.88, 3.63, 28.59], [2.38, 5.07, 28.1], [1.28, 3.52, 27.28], [0.66, 5.06, 26.22], [1.52, 7.93, 38.13], [1.17, 6.48, 36.89], [4.95, 7.93, 36.12], [2.58, 6.48, 35.61], [3.67, 7.92, 34.52], [4.8, 6.47, 33.53], [2.25, 7.92, 33.16], [1.19, 6.48, 32.09], [0.11, 7.91, 31.04], [2.68, 6.48, 30.58], [3.69, 8.08, 29.68], [4.68, 6.49, 28.7], [2.38, 7.89, 28.11], [1.07, 6.48, 27.41], [0.68, 7.89, 26.2]], "relaxed_positions_A": [[0.02, 1.44, 6.67], [1.27, 0.72, 6.67], [1.24, 0.71, 9.99], [4.99, 1.44, 9.99], [0.0, 1.44, 13.36], [1.25, 0.72, 13.36], [1.25, 0.72, 16.59], [0.0, 1.44, 16.59], [4.99, 1.46, 19.86], [1.24, 0.73, 19.86], [1.24, 0.75, 23.14], [4.99, 1.47, 23.12], [2.52, 1.44, 6.67], [3.77, 0.72, 6.67], [3.74, 0.71, 9.99], [2.49, 1.44, 9.99], [2.5, 1.44, 13.36], [3.75, 0.72, 13.36], [3.75, 0.72, 16.59], [2.5, 1.44, 16.59], [2.49, 1.46, 19.86], [3.74, 0.73, 19.86], [3.74, 0.75, 23.14], [2.49, 1.47, 23.14], [1.27, 3.61, 6.67], [2.52, 2.89, 6.67], [2.49, 2.88, 9.99], [1.24, 3.6, 9.99], [1.25, 3.61, 13.36], [2.5, 2.89, 13.36], [2.5, 2.89, 16.59], [1.25, 3.61, 16.59], [1.24, 3.62, 19.87], [2.49, 2.9, 19.86], [2.49, 2.92, 23.17], [1.24, 3.64, 23.17], [0.02, 5.78, 6.67], [1.27, 5.06, 6.67], [1.24, 5.05, 9.99], [4.99, 5.77, 9.99], [0.0, 5.78, 13.36], [1.25, 5.06, 13.36], [1.25, 5.06, 16.59], [0.0, 5.78, 16.59], [4.99, 5.79, 19.87], [1.24, 5.07, 19.87], [1.23, 5.08, 23.19], [4.99, 5.81, 23.19], [3.77, 3.61, 6.67], [0.02, 2.89, 6.67], [5.0, 2.88, 9.99], [3.74, 3.6, 9.99], [3.75, 3.61, 13.36], [5.0, 2.89, 13.36], [5.0, 2.89, 16.59], [3.75, 3.61, 16.59], [3.74, 3.62, 19.87], [4.99, 2.9, 19.86], [4.99, 2.91, 23.17], [3.74, 3.64, 23.21], [2.52, 5.78, 6.67], [3.77, 5.06, 6.67], [3.74, 5.05, 9.99], [2.49, 5.77, 9.99], [2.5, 5.78, 13.36], [3.75, 5.06, 13.36], [3.75, 5.06, 16.59], [2.5, 5.78, 16.59], [2.49, 5.79, 19.87], [3.74, 5.07, 19.87], [3.74, 5.08, 23.21], [2.49, 5.81, 23.22], [1.27, 7.95, 6.67], [2.52, 7.22, 6.67], [2.49, 7.21, 9.99], [1.24, 7.94, 9.99], [1.25, 7.95, 13.36], [2.5, 7.22, 13.36], [2.5, 7.22, 16.59], [1.25, 7.95, 16.59], [1.24, 7.96, 19.86], [2.49, 7.23, 19.87], [2.49, 7.25, 23.18], [1.24, 7.97, 23.15], [3.77, 7.95, 6.67], [0.02, 7.22, 6.67], [5.0, 7.21, 9.99], [3.74, 7.94, 9.99], [3.75, 7.95, 13.36], [5.0, 7.22, 13.36], [5.0, 7.22, 16.59], [3.75, 7.95, 16.59], [3.74, 7.96, 19.86], [4.99, 7.23, 19.86], [4.99, 7.25, 23.18], [3.74, 7.97, 23.17], [1.5, 2.12, 38.11], [1.14, 0.67, 36.87], [4.93, 2.12, 36.09], [2.55, 0.67, 35.58], [3.65, 2.11, 34.5], [4.78, 0.66, 33.51], [2.23, 2.11, 33.14], [1.17, 0.67, 32.07], [0.14, 2.11, 31.05], [2.57, 0.7, 30.64], [3.76, 2.12, 29.62], [4.91, 0.64, 28.58], [2.65, 2.11, 27.91], [1.29, 0.78, 27.24], [1.08, 2.11, 25.85], [1.5, 5.01, 38.11], [1.14, 3.56, 36.87], [4.93, 5.01, 36.09], [2.55, 3.55, 35.58], [3.65, 5.0, 34.5], [4.78, 3.55, 33.51], [2.23, 5.0, 33.14], [1.17, 3.56, 32.07], [0.09, 5.02, 31.03], [2.57, 3.53, 30.65], [3.68, 4.84, 29.64], [4.92, 3.58, 28.58], [2.4, 5.04, 28.03], [1.29, 3.44, 27.24], [0.56, 5.01, 26.25], [1.5, 7.9, 38.11], [1.14, 6.45, 36.87], [4.93, 7.9, 36.09], [2.55, 6.44, 35.58], [3.65, 7.89, 34.5], [4.78, 6.44, 33.51], [2.23, 7.89, 33.14], [1.17, 6.45, 32.07], [0.09, 7.88, 31.03], [2.66, 6.45, 30.53], [3.67, 8.05, 29.65], [4.7, 6.45, 28.69], [2.4, 7.85, 28.03], [1.04, 6.44, 27.35], [0.56, 7.87, 26.25]], "largest_force_eV_per_A": 0.044}, "run_times": ["structure search with the learned potential PET-MAD and D3 (141 atoms): 395 s on 16 vCPUs (Intel Xeon).", "r²SCAN+rVV10 potentials and edges of a bulk crystal in our DFT code (4 atoms): 3 s on 16 vCPUs (AMD EPYC).", "HSE06 band edges of a bulk crystal in our DFT code (4 atoms): 4 s on 16 vCPUs (AMD EPYC).", "r²SCAN+rVV10 relaxation of a slab in our DFT code, 3 runs (45 to 141 atoms): 37 to 482 s each on 16 vCPUs (AMD EPYC).", "r²SCAN+rVV10 single point of a slab in our DFT code, 3 runs (45 to 141 atoms): 36 to 209 s each on 16 vCPUs (AMD EPYC)."]}